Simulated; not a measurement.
{"property": "segregation of a dopant, solute or vacancy to a planar fault", "host": "Ge", "host_structure": "hexagonal-diamond", "fault": "I3 (T2) stacking fault on (0 0 0 1)", "guest": "B on a site of Ge, at a charge of −1", "series": ["Guests on sites of Ge at the I3 (T2) stacking fault on (0 0 0 1) in hexagonal-diamond Ge"], "definition": "A segregation energy is that of the cell with the guest at a site, less that with it at the reference, 11.9 Å from the fault's middle. A negative one means that the fault binds the guest. The cell has a uniform background of opposite charge, and no free carriers. The record is for this charge alone, which needn't be the stable one.", "method": "r²SCAN in VASP 6.6.1, with plane waves and PAW, in a fixed periodic cell of 192 sites, in which the faults lie 26 Å apart and the guest 13.9 Å from its images. The learned potential PET-MAD, which knows no charge, relaxed 24 starts, with the guest or its neighbours pushed off each site. r²SCAN relaxed every atom, from each ideal site, shaken and without symmetry. It took the PAW files Ge and B, and our own optimiser moved the atoms. Any Bader charges are critic2's, on VASP's grid, and any moments are within the PAW spheres. The plane waves had a cutoff of 400 eV, with Gaussian smearing of 0.01 eV, and energies are taken to zero width. The k-mesh was 2×2×1, shifted off Γ. Each final structure was run with and without spin, unless it had closed shells and a gap of over 0.4 eV, and the lower state kept. HSE06 and PBEsol repeated the main sites as single points on r²SCAN's structures, at 400 and 400 eV. The structures were scaled by 1.004 for PBEsol, which brings the pure host to that functional's own volume. HSE06 began from r²SCAN's spin, at the one k-point (¼, ¼, ¼) and with a coarser grid for the orbitals, and its energies add r²SCAN's change from those to its own mesh and grid. There is no spin–orbit coupling, and no vibration or temperature. Neighbours are listed out to 2.99 Å, or to 1.22 times the nearest one's distance if that is more. The clean fault's and the perfect crystal's values are from smaller cells, with their own meshes and cutoffs. VASP's warning BRMIX is harmless where it comes from starting a charged cell with neutral atoms' densities.", "known_errors": "No segregation energy has been checked against a measurement. Wider or longer cells moved ten guests' energies by 0.003 eV (3%) on average, and at most by 0.019. A search with about three times the starts, and harder shakes, changed one of 32 cases drawn at random by over 0.01 eV: an interstitial H, by 0.08. None of those guests had a lone pair. Any checks and tests that are quoted were made in another program, our DFT code, on like cells. On 33 cases in semiconductors, the two programs' segregation energies differed on average by 0.005 eV (2%) in r²SCAN and 0.004 (2%) in HSE06, and at most by 0.04 of 1.5 eV.", "segregation_energy_on_the_site_nearest_the_fault's_middle_eV": {"r2SCAN": -0.012, "HSE06": -0.009, "PBEsol": -0.007}, "agreement": "A method is within 0.01 of zero, so the sign is unsure. They span 0.005, or 54% of their mean size.", "lowest_site_near_the_fault": {"height_ang": -4.52, "segregation_energy_eV": {"r2SCAN": -0.063, "HSE06": -0.055, "PBEsol": -0.057}}, "sites": [{"height_ang": -1.24, "segregation_energy_eV": {"r2SCAN": -0.012, "HSE06": -0.009, "PBEsol": -0.007}, "r2SCAN": {"without_the_guest": {"stacking": "hexagonal", "neighbours_ang": "3 Ge at 2.453, 1 Ge at 2.477"}, "neighbours_ang": "3 Ge at 2.146, 1 Ge at 2.179", "move_off_the_site_ang": 0.01, "bader_charge_e": -0.3, "gap_on_a_mesh_that_misses_the_band_edges_eV": 0.72}}, {"height_ang": -2.07, "segregation_energy_eV": {"r2SCAN": -0.061, "HSE06": -0.053, "PBEsol": -0.054}, "r2SCAN": {"without_the_guest": {"stacking": "cubic", "neighbours_ang": "4 Ge at 2.453"}, "neighbours_ang": "4 Ge at 2.149", "move_off_the_site_ang": 0.0, "bader_charge_e": -0.3, "gap_on_a_mesh_that_misses_the_band_edges_eV": 0.71}}, {"height_ang": -4.52, "segregation_energy_eV": {"r2SCAN": -0.063, "HSE06": -0.055, "PBEsol": -0.057}, "r2SCAN": {"without_the_guest": {"stacking": "cubic", "neighbours_ang": "4 Ge at 2.453"}, "neighbours_ang": "4 Ge at 2.150", "move_off_the_site_ang": 0.0, "bader_charge_e": -0.3, "gap_on_a_mesh_that_misses_the_band_edges_eV": 0.7}}, {"height_ang": -5.35, "segregation_energy_eV": {"r2SCAN": -0.013}, "r2SCAN": {"without_the_guest": {"stacking": "hexagonal", "neighbours_ang": "3 Ge at 2.453, 1 Ge at 2.474"}, "neighbours_ang": "3 Ge at 2.146, 1 Ge at 2.179", "move_off_the_site_ang": 0.0, "bader_charge_e": -0.3, "gap_on_a_mesh_that_misses_the_band_edges_eV": 0.68}}, {"height_ang": -11.12, "segregation_energy_eV": {"r2SCAN": 0.001}, "r2SCAN": {"without_the_guest": {"stacking": "hexagonal", "neighbours_ang": "3 Ge at 2.454, 1 Ge at 2.472"}, "neighbours_ang": "3 Ge at 2.146, 1 Ge at 2.176", "move_off_the_site_ang": 0.01, "bader_charge_e": -0.3, "gap_on_a_mesh_that_misses_the_band_edges_eV": 0.65}}, {"height_ang": 11.95, "role": "the reference", "stands_at_eV": 0.0, "r2SCAN": {"without_the_guest": {"stacking": "hexagonal", "neighbours_ang": "3 Ge at 2.454, 1 Ge at 2.472"}, "neighbours_ang": "3 Ge at 2.147, 1 Ge at 2.176", "move_off_the_site_ang": 0.01, "bader_charge_e": -0.3, "gap_on_a_mesh_that_misses_the_band_edges_eV": 0.65}}], "clean_fault_r2SCAN": {"energy_mJ_per_m2": -93.2, "expansion_along_the_normal_ang": -0.052, "volume_for_each_site_ang3": 22.84}, "perfect_crystal_r2SCAN": {"space_group": "P6_3/mmc (194)", "unstrained_cell_to_which_the_indices_refer": {"a_ang": 4.0, "b_ang": 4.0, "c_ang": 6.608, "alpha": 90.0, "beta": 90.0, "gamma": 120.0}, "bulk_modulus_at_fixed_shape_and_sites_GPa": 74, "unstrained_gap_on_its_own_denser_mesh_eV": 0.1}, "structures_r2SCAN": {"about": "The atoms are those nearest the guest, in Å from it, with z along the fault's normal.", "cell_ang": [[11.999, -6.927, 0.0], [0.0, 13.855, 0.0], [0.0, 0.0, 26.379]], "at_a_height_of_-1.24_ang": ["B 0.000 0.000 0.000", "Ge -1.753 -1.009 -0.715", "Ge 0.000 2.025 -0.715", "Ge 1.754 -1.011 -0.716", "Ge 0.000 0.002 2.179", "Ge -1.970 -1.135 -3.187", "Ge 1.966 -1.135 -3.188", "Ge -1.964 -3.385 -0.001", "Ge -0.001 2.273 -3.187", "Ge 3.915 -0.005 -0.002", "Ge 1.964 -3.386 -0.002", "Ge 1.951 3.396 -0.002", "Ge -3.916 -0.005 -0.001", "Ge -1.952 3.397 -0.002", "Ge -1.945 -1.121 3.246", "Ge 1.948 -1.123 3.246", "Ge 0.000 2.251 3.246"], "at_the_reference": ["B 0.000 0.000 0.000", "Ge 1.749 1.010 -0.721", "Ge -0.003 -2.023 -0.721", "Ge -1.753 1.009 -0.721", "Ge 0.000 -0.001 2.176", "Ge 3.913 0.006 -0.002", "Ge 1.963 3.386 -0.002", "Ge 1.949 -3.394 -0.002", "Ge -1.965 3.385 -0.002", "Ge -3.915 0.006 -0.002", "Ge -1.952 -3.394 -0.002", "Ge 1.959 1.131 -3.216", "Ge -0.003 -2.266 -3.216", "Ge -1.963 1.131 -3.216", "Ge 1.945 1.123 3.244", "Ge -0.002 -2.249 3.244", "Ge -1.949 1.122 3.244", "Ge -0.001 0.000 -4.149"]}, "run_times": ["r²SCAN relaxation of the perfect crystal, in VASP (4 atoms): 275 s on 16 vCPUs (AMD EPYC).", "r²SCAN relaxation of a fault, with single points of it and of the perfect crystal, in VASP (16 atoms): 257 s on 32 vCPUs (AMD EPYC).", "a search of a guest's sites and forms on the learned potential PET-MAD (192 atoms): 120 s on 16 vCPUs (AMD EPYC).", "r²SCAN runs of the wide cell without a guest, in VASP, 2 runs (192 atoms): 712 to 2,757 s each on 32 vCPUs (AMD EPYC).", "r²SCAN relaxation and single point of a guest at one site, in VASP, 6 runs (192 atoms): 1,768 to 2,787 s each on 32 vCPUs (AMD EPYC, Intel Xeon).", "HSE06 single points on r²SCAN's structures, in VASP, 4 runs (192 atoms): 3,228 to 3,850 s each on 32 vCPUs (AMD EPYC, Intel Xeon).", "PBEsol search for the perfect crystal's volume, in VASP (4 atoms): 21 s on 16 vCPUs (AMD EPYC).", "PBEsol single points on r²SCAN's structures, in VASP, 4 runs (192 atoms): 283 to 1,519 s each on 32 vCPUs (AMD EPYC, Intel Xeon)."]}